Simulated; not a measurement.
{"formula": "Rb2AlTe3O12", "space_group": "R-3m", "property": "band gap", "method": {"name": "HSE06, without phonons or spin–orbit coupling", "program": "dft", "known_error": "We have no test on such magnets, and in our tests on 44 magnetic insulators of 3d metals HSE06 missed the measured gap by 0.7 eV on average."}, "notes": ["The least direct gap is taken within one spin.", "HSE06's band edges were sought on its k-mesh, at points where the ground state's bands lie at or near their edges, and where its own levels pointed to a narrower gap. So a place that symmetry doesn't fix is usually taken from those bands, and is only rough.", "HSE06 with spin–orbit coupling isn't set up here for magnets.", "Spin–orbit coupling, which is left out, may change this gap.", "Coordinates of k are in the reciprocal axes of the conventional cell.", "The remaining notes are on the crystal's structure and ground state.", "Without a U, r²SCAN can turn an insulating oxide or halide with moments into a metal.", "r²SCAN can give a metal moments that are too large, or that the real one lacks, and can choose the wrong order."], "caution": "The crystal's structure or ground state is in some doubt; see the notes after the results.", "values": {"band_gap_eV": 0.33, "gap_type": "indirect", "valence_top_at": "near k = (0, 0.25, 1.25)", "conduction_bottom_at": "near k = (0.25, 0, 0.25)", "least_direct_gap_eV": 0.53, "least_direct_gap_at": "zone-boundary point k = (0, 0.5, 1)", "band_gap_with_spin_orbit_eV": null, "sizes_of_the_largest_moments_within_atomic_spheres_μB": {"O": 0.15}}, "structure": {"cell": {"a": 7.175, "c": 16.918}, "sites": [["Rb", "6c", 0, 0, 0.3686], ["Al", "3a", 0, 0, 0], ["Te", "9d", 0.5, 0, 0.5], ["O", "18h", 0.1275, 0.8725, 0.9399], ["O", "18h", 0.1315, 0.8685, 0.1944]], "relaxed_in": "r²SCAN", "starting_structure": "a guess, made by putting other elements into another crystal's structure, and relaxing or resizing it with learned potentials"}, "ground_state": {"method": "r²SCAN", "program": "dft", "energy_above_hull_meV_per_atom": 5, "band_gap_eV": 0.0, "band_gap_with_spin_orbit_eV": 0.0, "magnetic_order": "ferromagnetic", "kind_of_order_is_decided_in_this_method": false}, "notes_on_the_results": {"notes": ["Both edges belong to the minority spin.", "The remaining notes are on the crystal's structure and ground state.", "The magnetic order is undecided, since a rougher run with opposed spins, which are slight within the atomic spheres, ended near or below parallel spins and wasn't followed up.", "The ground state's Fermi level lies about 0.2 eV below a gap of about 1.9 eV, with 1 hole between them for every 18 atoms."]}, "run_times": {"this_property": ["HSE06 single point with band energies, 2 runs (18 atoms, 4×4×4 k-mesh, spin-polarised): 40 s (bands at 2 k-points) and 68 s (bands at 5 k-points) on 16 vCPUs."]}}